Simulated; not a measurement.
{"series": "Pairs of a vacancy of O with a defect on a site of Mg in rock-salt MgO, at the charge +2", "what_changes": "the partner", "about": "These values are gathered from the members' own records, and the series may have further members that aren't given here. A pair of members is compared in the methods that have both. The methods disagree on it if two put it in opposite orders, each by more than any stated margin, and it's otherwise too close to tell if one is within that margin. Signs are counted likewise. A percentage is null where the mean size is within the margin. Agreement between methods doesn't show that they're right.", "quantities": [{"quantity": "the relaxation volume with the Fermi level tied to the conduction band's edge, in Å³", "methods_and_checks": ["Plane-wave PAW DFT, from supercells' stresses, with each method on its own lattice. Against measurements, and as a share of their mean size, HSE06 missed the volumes of 12 dopants in Si, Ge, GaAs and diamond by 20% on average, the pressure shifts of 16 levels in Si, Ge, GaAs and InP by 19%, and the traceless dipoles of 6 defects in Si and diamond by 26%, with every clear sign right. Most of those levels' shifts are largely the band's own. No other host was checked, and so no oxide or nitride."], "members": [{"member": "B on a site of Mg", "HSE06": 26.6, "DD-r²SCAN": 26.0, "r²SCAN": 25.5}, {"member": "Sc on a site of Mg", "note": "In the search this pair lay above its separated parts at every Fermi level, so it isn't bound, and would last only while they can't move.", "HSE06": 29.1, "DD-r²SCAN": 29.1, "r²SCAN": 28.3}], "agreement": {"margin": 0.7, "all methods": {"on_each_member's_sign": {"agree": 2, "disagree": 0}, "on_each_pair's_order": {"agree": 1, "disagree": 0}}, "DD-r²SCAN against HSE06": {"on_each_member's_sign": {"agree": 2, "disagree": 0}, "on_each_pair's_order": {"agree": 1, "disagree": 0}, "mean_difference": -0.3, "mean_absolute_difference_as_percent_of_the_mean_size": 1.1, "mean_absolute_difference_in_changes_between_members_as_percent_of_their_mean_size": 24.0}, "r²SCAN against HSE06": {"on_each_member's_sign": {"agree": 2, "disagree": 0}, "on_each_pair's_order": {"agree": 1, "disagree": 0}, "mean_difference": -0.95, "mean_absolute_difference_as_percent_of_the_mean_size": 3.4, "mean_absolute_difference_in_changes_between_members_as_percent_of_their_mean_size": 12.0}}}]}